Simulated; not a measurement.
{"material": "Pmmn Cu₃Ge(001) on C2/m PaOBr₃(10-1)", "family": "metals on semiconductors and insulators", "design": {"substrate": "PaOBr3", "film": "Cu3Ge", "fit": 1}, "method": "One abrupt interface between two stoichiometric slabs in vacuum, at 0 K, with the film strained to the substrate. Indices are on the axes of each space group's standard setting. Each crystal was relaxed beforehand in r²SCAN+rVV10 in VASP. The learned potential PET-MAD ranked its faces and endings, and with D3 chose the arrangement, and but for magnetic metals and some other magnets set the film's thinning and inner displacements and each slab's far face, which DFT holds as they are. r²SCAN+rVV10 in our DFT code (PAW, 480 eV, dipole correction) relaxed up to 6 Å on each side of the interface, and the same atoms of each slab alone, for up to three pairs of endings. The values are those of the pair with the highest work of separation less the cost of its two cuts, which is the potential's less what the bare slabs gain in DFT. Band edges are those of the unstrained bulk crystals in HSE06, plus any spin–orbit shift from r²SCAN in VASP, lined up by the atoms' potentials in each slab's middle, and followed to the interface along any field there.", "check_against_measurements": {"summary": "The barriers were compared with published measurements on 249 pairs, whatever face was measured and with a pair's two barriers related by its measured gap, and were 0.45 eV off for electrons and 0.53 for holes (root mean square), with the largest misses on wide gaps. Their differences between two substrates under one metal beat predicting none, though for electrons only narrowly without the gaps of over 5 eV, but those between two metals on one substrate didn't: they were 0.44 eV off against 0.38, though 70% of those measured at 0.2 eV or more had the right sign. The works were compared with those of 62 pairs, mostly from liquid drops on ceramics or glass and then raised by 28% (the median by which the solid metals' calculated surface energies exceed their liquids' measured surface tensions), and were 0.76 J/m² too high on average, most of all on nitrides, SiC and diamond, and their differences were worse than predicting none (1.04 against 0.54 J/m²). The dipole is unchecked. Where two metals' barriers were calculated to differ by 0.65 eV or more, the measured difference was typically a third of that, so a ranking of metals is the calculation's, and may not hold in real contacts. The 25 electron barriers that were calculated at 0.6 eV or less, with 1.5 eV or more for holes, were 0.5 eV too low on average. About a fifth of the library was added after this comparison: most of its magnets, ordered alloys and semimetals, every crystal of over 24 atoms, and those with Pr, Nd or a noble gas. Eleven electron barriers with those metals, seven of them Cr's, were then 0.77 eV off, or 0.43 without Cr on BN, which was 2.2 eV too low. Three more were stopped unfinished.", "properties": {"electron barrier": {"bar": "missed, with an error in a change of substrate of 0.63 eV, against a bar of 0.40 and 1.31 for predicting no change", "least_change_taken_as_resolved": "0.65 eV"}, "hole barrier": {"bar": "missed, with an error in a change of substrate of 0.80 eV, against a bar of 0.40 and 1.71 for predicting no change", "least_change_taken_as_resolved": "0.8 eV"}}, "failed": {"a barrier's change between two metals on one substrate": "an error of 0.44 eV, against a bar of 0.40 and 0.38 for predicting no change", "work of separation": "an error in a change of 1.04 J/m², against a bar of 0.45 and 0.54 for predicting no change"}}, "known_limit": "Against measurements of liquid metals on crystals with a gap, this method's works of separation did worse than predicting no change. They are those of ideal, clean faces, and can be many times the measured ones, above all on diamond, SiC and nitrides.", "warnings": ["Nothing tests how far the two crystals would react in time, or whether this interface could be grown. Other faces, endings or oxygen contents can give very different values."], "caution": "Some of these results are doubtful; see the notes after them.", "substrate": {"formula": "PaOBr3", "space_group": "C2/m", "lattice_lengths_A": [17.25, 3.999, 9.626], "face": "(10-1)", "cells_in_the_ending": 1, "outer_planes_before_relaxing": "Br₂, Pa at 1.7 Å, OBr at 2.5 Å", "on_the_relaxed_bare_face": "each element's outermost atom lies at a depth of 0.0 Å for Br, 1.7 Å for Pa and 2.4 Å for O", "hse06_gap_eV": 2.8, "r2scan_rvv10_gap_without_spin_orbit_coupling_eV": 2.04, "spin_orbit_coupling_included": true, "bare_ionisation_energy_eV": 7.71, "bare_electron_affinity_eV": 4.9}, "film": {"formula": "Cu3Ge", "space_group": "Pmmn", "lattice_lengths_A": [4.158, 5.218, 4.519], "face": "(001)", "cells_in_the_ending": 1, "outer_planes_before_relaxing": "CuGe, Cu₂ at 0.8 Å, Cu₂ at 2.3 Å, CuGe at 3.0 Å", "on_the_relaxed_bare_face": "each element's outermost atom lies at a depth of 0.0 Å for Ge and 0.2 Å for Cu", "note": "The lattice lengths are the unstrained crystal's, and the bare levels the strained film's.", "bare_work_function_eV": 4.7}, "fit": "3 cells of Cu₃Ge(001) on 1 of PaOBr₃(10-1), with [100] along [010], in 61.3 Å² and 112 atoms; the film is strained by −2.1% and −3.8% in the plane and +3.8% along its normal", "values": {"electron_barrier_eV": 0.64, "hole_barrier_eV": 2.16, "work_of_separation_J_per_m2": 0.26, "shortest_distance_across_A": 2.43, "interface_dipole_eV": -0.84}, "standard_errors": {}, "definitions": {"electron_barrier_eV": "The substrate's conduction edge less the Fermi level.", "hole_barrier_eV": "The Fermi level less the substrate's valence edge.", "work_of_separation_J_per_m2": "The energy to part the interface into two relaxed slabs, with the film still strained.", "shortest_distance_across_A": "The shortest distance between an atom of the substrate and one of the film.", "interface_dipole_eV": "How far joining raises the film's levels against the substrate's, from where a common vacuum level puts them."}, "search": ["the learned potential PET-MAD, with D3's dispersion, relaxed 32 placings of 2 pairs of endings, and has a work of separation of 0.48 J/m² for this one", "PaOBr₃ ends, before relaxing and in one cell of its face, in Br₂, Pa at 1.7 Å, OBr at 2.5 Å", "Cu₃Ge ends, before relaxing and in one cell of its face, in CuGe, Cu₂ at 0.8 Å, Cu₂ at 2.3 Å, CuGe at 3.0 Å"], "other_endings": ["in the same DFT with Cu₃Ge ending in Cu₂, CuGe at 0.8 Å, CuGe at 2.3 Å, which ranks 0.10 J/m² behind: electron barrier 0.56 eV, hole barrier 2.24 eV, dipole −1.01 eV and work of separation 0.30 J/m², with a bare work function of 4.46 eV for Cu₃Ge and Cu–Br nearest across (its joined cell's furthest atom, of Br, moved 0.45 Å)"], "bonding": "shortest distance across 2.43 Å (Cu–Br, the film's atom first); contacts within 1.17 times their covalent radii and 0.7 Å of both atoms' shortest: Cu–Br 6.5 per nm² at 2.43–2.77 Å, Ge–Pa 3.3 per nm² at 3.45–3.49 Å, Cu–Pa 1.6 per nm² at 3.84 Å", "structure": {"cell_A": [[3.999, 0.0, 0.0], [0.0, 15.326, 0.0], [0.0, 0.0, 48.0]], "symbols": "Br Br Pa O Br Br O Pa Br Br Br Br Pa O Br Br O Pa Br Br Br Br Pa O Br Br O Pa Br Br Br Br Pa O Br Br O Pa Br Br Cu Ge Cu Cu Cu Cu Ge Cu Cu Ge Cu Cu Cu Cu Ge Cu Cu Ge Cu Cu Cu Cu Ge Cu Cu Ge Cu Cu Cu Cu Ge Cu Cu Ge Cu Cu Cu Cu Ge Cu Cu Ge Cu Cu Cu Cu Ge Cu Cu Ge Cu Cu Cu Cu Ge Cu Cu Ge Cu Cu Cu Cu Ge Cu Cu Ge Cu Cu Cu Cu Ge Cu", "substrate_atoms": 40, "positions_from_the_learned_potential_A": [[2.0, 0.4, 7.02], [0.02, 12.3, 7.1], [4.0, 14.39, 8.77], [2.0, 13.86, 9.47], [2.01, 10.13, 9.86], [0.01, 1.22, 10.34], [3.99, 12.85, 10.65], [2.0, 12.33, 11.37], [0.0, 7.41, 11.95], [2.01, 4.01, 11.98], [2.0, 14.46, 12.99], [4.0, 11.07, 13.15], [2.0, 6.05, 13.68], [0.0, 5.54, 14.39], [4.0, 1.89, 14.61], [2.0, 8.22, 15.23], [2.0, 4.57, 15.45], [0.0, 4.05, 16.16], [2.0, 14.53, 16.75], [4.0, 11.18, 16.77], [0.0, 6.1, 17.86], [2.0, 2.75, 17.88], [4.0, 13.23, 18.47], [2.0, 12.71, 19.18], [2.0, 9.06, 19.4], [0.0, 0.07, 20.02], [0.0, 11.74, 20.24], [2.0, 11.23, 20.95], [3.9, 6.35, 21.66], [1.9, 3.14, 21.34], [2.0, 13.26, 22.7], [4.0, 9.92, 22.73], [1.9, 4.93, 23.28], [3.9, 4.31, 24.0], [3.91, 1.04, 23.57], [1.91, 7.19, 24.78], [1.9, 3.3, 25.24], [3.9, 2.62, 25.68], [3.88, 5.32, 27.03], [1.91, 0.29, 26.28], [3.88, 7.9, 40.88], [3.88, 10.45, 40.98], [1.88, 9.19, 40.2], [1.88, 6.6, 40.2], [3.88, 9.19, 38.67], [3.88, 6.61, 38.67], [1.88, 7.9, 37.93], [1.88, 10.45, 37.89], [3.88, 7.9, 36.41], [3.88, 10.45, 36.33], [1.88, 9.18, 35.6], [1.88, 6.61, 35.6], [3.88, 9.17, 34.09], [3.88, 6.63, 34.09], [1.88, 7.88, 33.35], [1.88, 10.45, 33.3], [3.88, 7.9, 31.82], [3.88, 10.47, 31.8], [1.88, 9.18, 31.07], [1.88, 6.63, 30.98], [3.88, 9.22, 29.52], [3.88, 6.73, 29.53], [1.88, 8.02, 28.77], [1.88, 10.49, 28.82], [3.88, 2.79, 40.88], [3.88, 5.34, 40.98], [1.88, 4.09, 40.2], [1.88, 1.5, 40.2], [3.88, 4.08, 38.67], [3.88, 1.5, 38.67], [1.88, 2.79, 37.93], [1.88, 5.34, 37.89], [3.88, 2.79, 36.41], [3.88, 5.34, 36.33], [1.88, 4.07, 35.6], [1.88, 1.5, 35.6], [3.88, 4.06, 34.09], [3.88, 1.52, 34.09], [1.88, 2.79, 33.31], [1.88, 5.33, 33.23], [3.88, 2.82, 31.77], [3.88, 5.34, 31.73], [1.88, 4.08, 30.87], [1.88, 1.52, 30.95], [3.87, 4.03, 29.42], [3.88, 1.52, 29.48], [1.88, 2.71, 28.66], [1.88, 5.44, 28.63], [3.88, 13.01, 40.88], [3.88, 0.24, 40.98], [1.88, 14.3, 40.2], [1.88, 11.71, 40.2], [3.88, 14.3, 38.67], [3.88, 11.72, 38.67], [1.88, 13.01, 37.93], [1.88, 0.24, 37.89], [3.88, 13.01, 36.41], [3.88, 0.23, 36.33], [1.88, 14.29, 35.6], [1.88, 11.72, 35.6], [3.88, 14.28, 34.09], [3.88, 11.74, 34.09], [1.88, 13.02, 33.37], [1.88, 0.24, 33.27], [3.88, 13.03, 31.82], [3.88, 0.26, 31.76], [1.88, 14.3, 31.0], [1.88, 11.76, 31.07], [3.88, 14.25, 29.52], [3.88, 11.75, 29.53], [1.88, 12.97, 28.78], [1.88, 0.17, 28.7]], "relaxed_positions_A": [[2.0, 0.4, 7.02], [0.02, 12.3, 7.1], [4.0, 14.39, 8.77], [2.0, 13.86, 9.47], [2.01, 10.13, 9.86], [0.01, 1.22, 10.34], [3.99, 12.85, 10.65], [2.0, 12.33, 11.37], [0.0, 7.41, 11.95], [2.01, 4.01, 11.98], [2.0, 14.46, 12.99], [4.0, 11.07, 13.15], [2.0, 6.05, 13.68], [0.0, 5.54, 14.39], [4.0, 1.89, 14.61], [2.0, 8.22, 15.23], [2.0, 4.57, 15.45], [0.0, 4.05, 16.16], [2.0, 14.53, 16.75], [4.0, 11.18, 16.77], [0.0, 6.1, 17.86], [2.0, 2.75, 17.88], [4.0, 13.23, 18.47], [2.0, 12.71, 19.18], [2.0, 9.06, 19.4], [0.0, 0.07, 20.02], [0.0, 11.74, 20.24], [2.0, 11.23, 20.95], [3.91, 6.26, 21.69], [1.91, 3.11, 21.37], [1.99, 13.25, 22.68], [4.0, 9.92, 22.68], [1.91, 4.88, 23.34], [3.91, 4.29, 24.01], [3.91, 1.06, 23.57], [1.91, 7.21, 24.71], [1.91, 3.31, 25.18], [3.91, 2.65, 25.72], [3.9, 5.34, 26.95], [1.91, 0.31, 26.27], [3.88, 7.91, 40.95], [3.88, 10.47, 41.05], [1.88, 9.21, 40.27], [1.88, 6.62, 40.27], [3.88, 9.2, 38.74], [3.88, 6.62, 38.74], [1.88, 7.91, 38.0], [1.88, 10.47, 37.96], [3.88, 7.91, 36.48], [3.88, 10.47, 36.4], [1.88, 9.2, 35.67], [1.88, 6.63, 35.67], [3.88, 9.18, 34.16], [3.88, 6.64, 34.16], [1.88, 7.9, 33.4], [1.88, 10.46, 33.35], [3.88, 7.9, 31.85], [3.88, 10.47, 31.81], [1.88, 9.19, 31.07], [1.88, 6.63, 30.98], [3.88, 9.2, 29.56], [3.88, 6.74, 29.56], [1.88, 8.04, 28.7], [1.88, 10.5, 28.84], [3.88, 2.8, 40.95], [3.88, 5.36, 41.05], [1.88, 4.1, 40.27], [1.88, 1.51, 40.27], [3.88, 4.09, 38.74], [3.88, 1.51, 38.74], [1.88, 2.8, 38.0], [1.88, 5.36, 37.96], [3.88, 2.8, 36.48], [3.88, 5.36, 36.4], [1.88, 4.09, 35.67], [1.88, 1.52, 35.67], [3.88, 4.07, 34.16], [3.88, 1.53, 34.16], [1.88, 2.8, 33.32], [1.88, 5.34, 33.28], [3.88, 2.81, 31.77], [3.88, 5.33, 31.75], [1.88, 4.08, 30.84], [1.88, 1.51, 30.88], [3.88, 4.06, 29.4], [3.88, 1.57, 29.41], [1.88, 2.75, 28.56], [1.88, 5.47, 28.66], [3.88, 13.02, 40.95], [3.88, 0.25, 41.05], [1.88, 14.32, 40.27], [1.88, 11.73, 40.27], [3.88, 14.31, 38.74], [3.88, 11.73, 38.74], [1.88, 13.02, 38.0], [1.88, 0.25, 37.96], [3.88, 13.02, 36.48], [3.88, 0.25, 36.4], [1.88, 14.31, 35.67], [1.88, 11.73, 35.67], [3.88, 14.29, 34.16], [3.88, 11.75, 34.16], [1.88, 13.03, 33.41], [1.88, 0.26, 33.3], [3.88, 13.05, 31.86], [3.88, 0.28, 31.75], [1.88, 14.3, 30.99], [1.88, 11.77, 31.08], [3.88, 14.25, 29.54], [3.88, 11.77, 29.57], [1.88, 12.96, 28.72], [1.88, 0.16, 28.7]], "largest_force_eV_per_A": 0.064}, "notes_on_the_results": {"warnings": ["The joined cell has rearranged, moving an atom of Br in PaOBr₃ by 1.9 Å, and another search could end elsewhere."]}, "run_times": ["structure search with the learned potential PET-MAD and D3 (112 atoms): 253 s on 16 vCPUs (AMD EPYC).", "r²SCAN+rVV10 potentials and edges of a bulk crystal in our DFT code (10 atoms): 23 s on 16 vCPUs (AMD EPYC).", "HSE06 band edges of a bulk crystal in our DFT code (10 atoms): 39 s on 16 vCPUs (AMD EPYC).", "r²SCAN+rVV10 relaxation of a slab in our DFT code, 3 runs (40 to 112 atoms): 261 to 4,997 s each on 16 vCPUs (AMD EPYC, Intel Xeon).", "r²SCAN+rVV10 single point of a slab in our DFT code, 3 runs (40 to 112 atoms): 160 to 4,610 s each on 16 vCPUs (AMD EPYC, Intel Xeon).", "r²SCAN+rVV10 relaxation of a slab in our DFT code, 2 runs (72 atoms): 151 to 208 s each on 16 vCPUs (AMD EPYC).", "r²SCAN+rVV10 single point of a slab in our DFT code, 2 runs (72 atoms): 90 to 158 s each on 16 vCPUs (AMD EPYC, Intel Xeon)."]}